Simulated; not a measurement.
{"formula": "FrTl2In", "space_group": "P2_1/m", "property": "relaxed structure and formation energy", "method": {"name": "r²SCAN", "program": "our DFT code", "known_error": "On alloys and other crystals with few anions or none in our tests, it missed measured formation enthalpies by 0.05 eV per atom and volumes by 1.5% on average."}, "notes": ["The values with spin–orbit coupling rest on a further run, with no atom moved. All the others leave it out. In our tests on six compounds, our DFT code and VASP differed by 0.01 eV per atom on average in the coupling's effect on the formation energy.", "The hull is built from a list of measured and predicted phases of these elements, in the same method. Most of those were relaxed by a learned potential and then loosely by DFT, which in a few left the potential's cell as it was.", "The states at the Fermi level are averaged over about 0.1 eV.", "A label such as Tl1 counts that element's sites, in the structure's order.", "Our list of phases has no other structure of this formula, so none was compared.", "Nearly all the compounds of Fr from which the hull is built are copies of like elements' compounds, so a missing competing phase is likelier than usual.", "Francium has no stable isotope, so this crystal is radioactive."], "structure": {"cell": {"a": 6.982, "b": 5.038, "c": 9.4, "beta": 111.23}, "sites": [["Fr", "2e", 0.2053, 0.25, 0.4171], ["Tl", "2e", 0.1419, 0.25, 0.8952], ["Tl", "2e", 0.5973, 0.25, 0.2071], ["In", "2e", 0.6856, 0.25, 0.8942]], "relaxed_in": "r²SCAN", "before_relaxation": {"source": "a guess, made by putting other elements into another crystal's structure, with its cell estimated from like compounds, by learned potentials and a fit to DFT's volumes", "space_group": "P2_1/m", "cell": {"a": 7.12, "b": 5.043, "c": 9.316, "beta": 112.1}, "sites": [["Fr", "2e", 0.2022, 0.25, 0.4129], ["Tl", "2e", 0.1401, 0.25, 0.896], ["Tl", "2e", 0.6022, 0.25, 0.2191], ["In", "2e", 0.6737, 0.25, 0.8979]]}}, "values": {"formation_energy_eV_per_atom": -0.13, "energy_above_hull_meV_per_atom": 28, "band_gap_eV": 0.0, "states_at_fermi_level_per_eV_per_atom": 0.49, "unenhanced_sommerfeld_coefficient_mJ_per_K2_per_mol_of_atoms": 1.16, "density_g_per_cm3": 8.04, "volume_Å3_per_atom": 38.53, "magnetic_order": "none", "formation_energy_with_spin_orbit_eV_per_atom": -0.152, "band_gap_with_spin_orbit_eV": 0.0, "states_at_fermi_level_with_spin_orbit_per_eV_per_atom": 0.49, "dimensions_of_bonding": 3, "is_polar": false, "nearest_neighbours_Å": {"Tl–In": 3.13, "Fr–Tl": 3.91}, "neighbours": {"Fr": "8 Tl (6 at 3.91 to 4.15 and 2 at 4.67 to 4.76 Å), 3 In (2 at 4.14 and 1 at 4.52 Å) and 4 Fr (2 at 4.50 and 2 at 4.59 Å)", "Tl1": "3 In (2 at 3.16 and 1 at 3.18 Å), 3 Tl (2 at 3.44 and 1 at 3.46 Å) and 4 Fr (2 at 3.96, 1 at 4.67 and 1 at 4.76 Å) [1 more In at 3.80 Å]", "Tl2": "3 In (2 at 3.13 and 1 at 3.22 Å), 3 Tl (2 at 3.44 and 1 at 3.46 Å) and 4 Fr (1 at 3.91, 1 at 3.98 and 2 at 4.15 Å)", "In": "6 Tl at 3.13 to 3.22 Å and 3 Fr (2 at 4.14 and 1 at 4.52 Å) [1 more Tl at 3.80 Å]"}, "lowest_mixture_of_other_formulas": [{"formula": "Fr5Tl9", "space_group": "P-62m", "share_of_atoms": 0.467, "formation_energy_eV_per_atom": -0.16, "structure_is_by_analogy": true}, {"formula": "FrIn3", "space_group": "I-4m2", "share_of_atoms": 0.333, "formation_energy_eV_per_atom": -0.251, "structure_is_by_analogy": true}, {"formula": "Tl", "share_of_atoms": 0.2}], "energy_above_that_mixture_meV_per_atom": 28}, "notes_on_the_results": {"notes": ["DFT reaches this structure both by itself and after a learned potential has taken the relaxation's first steps. No distortion of lower symmetry was looked for, except any that an order of spins or orbitals brings, so the crystal may be unstable against one.", "The formation energy is relative to bcc Fr (a calculated form, as the solid has never been made), hcp Tl and tetragonal In.", "The relaxed crystal is itself among the listed phases, one built by analogy with a form of CsTl₂In.", "No moments survive from a start with parallel spins."]}, "run_times": {"relaxation_and_ground_state": ["The learned potential PET-MAD, first guess at the structure, which DFT may not use (8 atoms): 10 s on 4 vCPUs (AMD EPYC).", "Our DFT code, r²SCAN single point, 3 runs (8 atoms): from 15 s (120 k-points, light settings) to 33 s (36 k-points, spin-polarised) on 4 vCPUs (AMD EPYC), summing to 77 s.", "Our DFT code, r²SCAN single point (8 atoms, 120 k-points, spin-polarised, light settings): 18 s on 16 vCPUs (Intel Xeon).", "Our DFT code, r²SCAN relaxation, 3 runs (8 atoms): from 86 s (120 k-points, 9 steps) to 2.9 min (300 k-points, 7 steps) on 16 vCPUs (Intel Xeon), summing to 6.1 min.", "Our DFT code, r²SCAN relaxation (8 atoms, 50 k-points, 4 steps): 43 s on 4 vCPUs (AMD EPYC).", "Our DFT code, r²SCAN single point with band energies (8 atoms, 168 k-points, bands at 216 k-points): 36 s on 16 vCPUs (Intel Xeon).", "Our DFT code, r²SCAN single point with density of states (8 atoms, 72 k-points, 576-point k-mesh for the density of states): 23 s on 16 vCPUs (Intel Xeon).", "Our DFT code, r²SCAN+SOC single point with density of states (8 atoms, 72 k-points, 576-point k-mesh for the density of states): 3.7 min on 16 vCPUs (Intel Xeon).", "Together these used 3.1 vCPU-hours."]}}